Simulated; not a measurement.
{"series": "Adsorption of chlorinating gases on β-Si₃N₄(0001) with 6.0 OH and 6.0 NH per nm²", "what_changes": "the gas", "about": "These values are gathered from the members' own records, and the series may have further members that aren't given here. A pair of members is compared in the methods that have both. The methods disagree on it if two put it in opposite orders, each by more than any stated margin, and it's otherwise too close to tell if one is within that margin. Signs are counted likewise. A percentage is null where the mean size is within the margin. Agreement between methods doesn't show that they're right.", "quantities": [{"quantity": "adsorption energy, in eV", "methods_and_checks": ["Plane-wave PAW DFT, with one adsorbate in a periodic slab's cell. A learned potential proposed the poses, r²SCAN+rVV10 relaxed the best, and the other functionals took its lowest structure, which they relaxed again on metals and left as it was elsewhere, so another form may be lower in them. Each value is for the lowest structure found in which the adsorbate stays whole, counted from the clean slab and the free adsorbate, and is negative for binding. A member that reacted in every start, or in effect in its lowest structure, is missing. Reactions weren't searched for and no barrier was calculated, so a member with no remark on a lower product may be only metastable too. Members can also differ in their cell, as each one's coverage shows, and unlike surfaces in their slab's thickness and in how fully they're ended."], "members": [{"member": "HCl", "note": "0.7 per nm²; hydrogen-bonded; counted from a metastable form of the clean slab; its class is unchecked against measurements", "r²SCAN+rVV10": -0.36, "rev-vdW-DF2": -0.33, "RPBE-D3": -0.29, "HSE06-D3": -0.36, "ωB97M-V": -0.28}, {"member": "Cl2", "note": "0.7 per nm²; no bond to the surface; counted from a metastable form of the clean slab; its class is unchecked against measurements", "r²SCAN+rVV10": -0.38, "rev-vdW-DF2": -0.3, "RPBE-D3": -0.29, "HSE06-D3": -0.35, "ωB97M-V": -0.36}, {"member": "BCl3", "note": "0.7 per nm²; B bonded to the surface's O at 1.41 Å, hydrogen-bonded, with 1 O–H bond of the slab opened; counted from a metastable form of the clean slab; its class is unchecked against measurements", "r²SCAN+rVV10": -1.36, "rev-vdW-DF2": -1.19, "RPBE-D3": -1.03, "HSE06-D3": -1.42, "ωB97M-V": -1.46}], "agreement": {"margin": 0.05, "all methods": {"on_each_member's_sign": {"agree": 3, "disagree": 0}, "on_each_pair's_order": {"agree": 2, "disagree": 0, "too_close_to_tell": 1}}, "rev-vdW-DF2 against r²SCAN+rVV10": {"on_each_member's_sign": {"agree": 3, "disagree": 0}, "on_each_pair's_order": {"agree": 2, "disagree": 0, "too_close_to_tell": 1}, "mean_difference": 0.0933, "mean_absolute_difference_as_percent_of_the_mean_size": 13.3, "mean_absolute_difference_in_changes_between_members_as_percent_of_their_mean_size": 14.0}, "RPBE-D3 against r²SCAN+rVV10": {"on_each_member's_sign": {"agree": 3, "disagree": 0}, "on_each_pair's_order": {"agree": 2, "disagree": 0, "too_close_to_tell": 1}, "mean_difference": 0.163, "mean_absolute_difference_as_percent_of_the_mean_size": 23.3, "mean_absolute_difference_in_changes_between_members_as_percent_of_their_mean_size": 26.0}, "HSE06-D3 against r²SCAN+rVV10": {"on_each_member's_sign": {"agree": 3, "disagree": 0}, "on_each_pair's_order": {"agree": 2, "disagree": 0, "too_close_to_tell": 1}, "mean_difference": -0.01, "mean_absolute_difference_as_percent_of_the_mean_size": 4.3, "mean_absolute_difference_in_changes_between_members_as_percent_of_their_mean_size": 9.0}, "ωB97M-V against r²SCAN+rVV10": {"on_each_member's_sign": {"agree": 3, "disagree": 0}, "on_each_pair's_order": {"agree": 2, "disagree": 0, "too_close_to_tell": 1}, "mean_difference": 0.0, "mean_absolute_difference_as_percent_of_the_mean_size": 9.5, "mean_absolute_difference_in_changes_between_members_as_percent_of_their_mean_size": 18.0}}}]}